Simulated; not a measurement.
{"material": "P4/mbm Mo₃B₂(201) on Fm-3m GeTe(110)", "family": "metals on semiconductors and insulators", "design": {"substrate": "GeTe Fm-3m", "film": "Mo3B2", "fit": 1}, "method": "One abrupt interface between two stoichiometric slabs in vacuum, at 0 K, with the film strained to the substrate. Indices are on the axes of each space group's standard setting. Each crystal was relaxed beforehand in r²SCAN+rVV10 in VASP. The learned potential PET-MAD ranked its faces and endings, and with D3 chose the arrangement, and but for magnetic metals and some other magnets set the film's thinning and inner displacements and each slab's far face, which DFT holds as they are. r²SCAN+rVV10 in our DFT code (PAW, 480 eV, dipole correction) relaxed up to 6 Å on each side of the interface, and the same atoms of each slab alone, for up to three pairs of endings. The values are those of the pair with the highest work of separation less the cost of its two cuts, which is the potential's less what the bare slabs gain in DFT. Band edges are those of the unstrained bulk crystals in HSE06, plus any spin–orbit shift from r²SCAN in VASP, lined up by the atoms' potentials in each slab's middle, and followed to the interface along any field there.", "check_against_measurements": {"summary": "The barriers were compared with published measurements on 249 pairs, whatever face was measured and with a pair's two barriers related by its measured gap, and were 0.45 eV off for electrons and 0.53 for holes (root mean square), with the largest misses on wide gaps. Their differences between two substrates under one metal beat predicting none, though for electrons only narrowly without the gaps of over 5 eV, but those between two metals on one substrate didn't: they were 0.44 eV off against 0.38, though 70% of those measured at 0.2 eV or more had the right sign. The works were compared with those of 62 pairs, mostly from liquid drops on ceramics or glass and then raised by 28% (the median by which the solid metals' calculated surface energies exceed their liquids' measured surface tensions), and were 0.76 J/m² too high on average, most of all on nitrides, SiC and diamond, and their differences were worse than predicting none (1.04 against 0.54 J/m²). The dipole is unchecked. Where two metals' barriers were calculated to differ by 0.65 eV or more, the measured difference was typically a third of that, so a ranking of metals is the calculation's, and may not hold in real contacts. The 25 electron barriers that were calculated at 0.6 eV or less, with 1.5 eV or more for holes, were 0.5 eV too low on average. About a fifth of the library was added after this comparison: most of its magnets, ordered alloys and semimetals, every crystal of over 24 atoms, and those with Pr, Nd or a noble gas. Eleven electron barriers with those metals, seven of them Cr's, were then 0.77 eV off, or 0.43 without Cr on BN, which was 2.2 eV too low. Three more were stopped unfinished.", "properties": {"electron barrier": {"bar": "missed, with an error in a change of substrate of 0.63 eV, against a bar of 0.40 and 1.31 for predicting no change", "least_change_taken_as_resolved": "0.65 eV"}, "hole barrier": {"bar": "missed, with an error in a change of substrate of 0.80 eV, against a bar of 0.40 and 1.71 for predicting no change", "least_change_taken_as_resolved": "0.8 eV"}}, "failed": {"a barrier's change between two metals on one substrate": "an error of 0.44 eV, against a bar of 0.40 and 0.38 for predicting no change", "work of separation": "an error in a change of 1.04 J/m², against a bar of 0.45 and 0.54 for predicting no change"}}, "known_limit": "Against measurements of liquid metals on crystals with a gap, this method's works of separation did worse than predicting no change. They are those of ideal, clean faces, and can be many times the measured ones, above all on diamond, SiC and nitrides. Our DFT code often warns that a k-mesh, which is shifted off Γ, lacks the crystal's symmetry. For 107 bulk crystals with that warning, the HSE06 gaps were within 0.1 eV of VASP's. Its effect on the slabs is untested.", "warnings": ["Spin–orbit coupling may close or invert GeTe's gap, which these edges don't allow for, so they may be out by a few tenths of an eV.", "Nothing tests how far the two crystals would react in time, or whether this interface could be grown. Other faces, endings or oxygen contents can give very different values."], "caution": "Some of these results are doubtful; see the notes after them.", "substrate": {"formula": "GeTe", "space_group": "Fm-3m", "lattice_lengths_A": [5.945, 5.945, 5.945], "face": "(110)", "cells_in_the_ending": 1, "outer_planes_before_relaxing": "GeTe, GeTe at 2.1 Å", "on_the_relaxed_bare_face": "each element's outermost atom lies at a depth of 0.0 Å for Te and 0.3 Å for Ge", "hse06_gap_eV": 0.28, "r2scan_rvv10_gap_without_spin_orbit_coupling_eV": 0.12, "spin_orbit_coupling_included": true, "bare_ionisation_energy_eV": 4.57, "bare_electron_affinity_eV": 4.29}, "film": {"formula": "Mo3B2", "space_group": "P4/mbm", "lattice_lengths_A": [6.01, 6.01, 3.142], "face": "(201)", "cells_in_the_ending": 1, "outer_planes_before_relaxing": "Mo₂B₂, Mo₂ at 0.5 Å, Mo₂B₂ at 0.9 Å, Mo₂B₂ at 2.2 Å", "on_the_relaxed_bare_face": "each element's outermost atom lies at a depth of 0.0 Å for B and 0.3 Å for Mo", "note": "The lattice lengths are the unstrained crystal's, and the bare levels the strained film's.", "bare_work_function_eV": 4.82}, "fit": "1 cell of Mo₃B₂(201) on 2 of GeTe(110), with [010] along [001], in 50.0 Å² and 104 atoms; the film is strained by −1.1% and −3.3% in the plane and +1.4% along its normal", "values": {"electron_barrier_eV": 0.49, "hole_barrier_eV": -0.21, "work_of_separation_J_per_m2": 2.29, "shortest_distance_across_A": 2.53, "interface_dipole_eV": 0.04}, "standard_errors": {"electron_barrier_eV": 0.21, "hole_barrier_eV": 0.21, "interface_dipole_eV": 0.21}, "definitions": {"electron_barrier_eV": "The substrate's conduction edge less the Fermi level.", "hole_barrier_eV": "The Fermi level less the substrate's valence edge.", "work_of_separation_J_per_m2": "The energy to part the interface into two relaxed slabs, with the film still strained.", "shortest_distance_across_A": "The shortest distance between an atom of the substrate and one of the film.", "interface_dipole_eV": "How far joining raises the film's levels against the substrate's, from where a common vacuum level puts them.", "standard_errors": "Rough allowances for tied endings, a field in a slab, charge in r²SCAN's bands or a semimetal's gap on the k-mesh. They aren't statistical, and leave out the method's own error."}, "search": ["the learned potential PET-MAD, with D3's dispersion, relaxed 32 placings, and has a work of separation of 2.29 J/m² for this one", "GeTe ends, before relaxing and in one cell of its face, in GeTe, GeTe at 2.1 Å", "Mo₃B₂ ends, before relaxing and in one cell of its face, in Mo₂B₂, Mo₂ at 0.5 Å, Mo₂B₂ at 0.9 Å, Mo₂B₂ at 2.2 Å"], "other_endings": [], "bonding": "shortest distance across 2.53 Å (Mo–Ge, the film's atom first); contacts within 1.17 times their covalent radii and 0.7 Å of both atoms' shortest: Mo–Ge 12.0 per nm² at 2.53–2.83 Å, Mo–Te 12.0 per nm² at 2.71–3.01 Å", "structure": {"cell_A": [[0.0, 5.945, 0.0], [-8.407, 0.0, 0.0], [0.0, 0.0, 50.4]], "symbols": "Ge Te Ge Te Ge Te Ge Te Ge Te Ge Te Ge Te Ge Te Ge Te Ge Te Ge Te Ge Te Ge Te Ge Te Ge Te Ge Te Ge Te Ge Te Ge Te Ge Te Ge Te Ge Te B B Mo Mo Mo Mo Mo Mo B B B B Mo Mo Mo Mo Mo Mo B B B B Mo Mo Mo Mo Mo Mo B B B B Mo Mo Mo Mo Mo Mo B B B B Mo Mo Mo Mo Mo Mo B B B B Mo Mo Mo Mo Mo Mo B B", "substrate_atoms": 44, "positions_from_the_learned_potential_A": [[-4.2, 0.17, 7.96], [-4.2, 2.89, 7.67], [-2.1, 3.04, 9.56], [-2.1, 5.88, 9.8], [-4.2, 0.19, 12.08], [-4.2, 2.92, 12.0], [-2.1, 2.97, 14.04], [-2.1, 0.0, 14.04], [-4.2, 0.0, 16.14], [-4.2, 2.97, 16.14], [-2.1, 2.97, 18.24], [-2.1, 0.0, 18.24], [-4.2, 0.0, 20.34], [-4.2, 2.97, 20.34], [-2.1, 2.97, 22.44], [-2.1, 0.0, 22.44], [-4.13, 0.12, 24.71], [-4.23, 2.95, 24.63], [-2.33, 3.39, 26.87], [-2.04, 0.09, 26.66], [-3.51, 3.85, 29.21], [-4.58, 1.35, 29.13], [-8.4, 0.17, 7.96], [-8.4, 2.89, 7.67], [-6.3, 3.04, 9.56], [-6.3, 5.88, 9.8], [-8.41, 0.19, 12.08], [-0.0, 2.92, 12.0], [-6.31, 2.97, 14.04], [-6.31, 0.0, 14.04], [0.0, 0.0, 16.14], [0.0, 2.97, 16.14], [-6.31, 2.97, 18.24], [-6.31, 0.0, 18.24], [0.0, 0.0, 20.34], [0.0, 2.97, 20.34], [-6.31, 2.97, 22.44], [-6.31, 0.0, 22.44], [-0.04, 0.07, 24.67], [-8.38, 2.9, 24.58], [-6.35, 3.14, 26.48], [-6.32, 5.83, 26.54], [-7.96, 0.49, 29.22], [-0.17, 3.12, 29.06], [-7.95, 1.43, 42.73], [-3.74, 3.01, 42.73], [-1.5, 2.57, 42.47], [-5.7, 1.87, 42.47], [-3.37, 0.76, 42.29], [-7.57, 3.68, 42.29], [-5.13, 4.67, 41.91], [-0.93, 5.72, 41.91], [-7.07, 0.06, 42.08], [-2.87, 4.38, 42.09], [-1.8, 1.38, 40.58], [-6.0, 3.06, 40.58], [-3.72, 2.66, 40.41], [-7.93, 1.78, 40.41], [-5.55, 0.74, 40.16], [-1.35, 3.7, 40.16], [-7.35, 4.74, 39.79], [-3.15, 5.64, 39.79], [-0.89, 0.06, 39.64], [-5.09, 4.38, 39.64], [-4.01, 1.39, 38.42], [-8.21, 3.05, 38.42], [-5.95, 2.69, 38.26], [-1.75, 1.76, 38.26], [-7.76, 0.73, 37.92], [-3.55, 3.71, 37.92], [-1.15, 4.73, 37.59], [-5.36, 5.65, 37.59], [-3.11, 0.07, 37.44], [-7.31, 4.38, 37.44], [-6.21, 1.4, 36.22], [-2.0, 3.04, 36.23], [-8.16, 2.68, 36.07], [-3.96, 1.76, 36.07], [-1.56, 0.73, 35.74], [-5.76, 3.71, 35.74], [-3.36, 4.74, 35.39], [-7.57, 5.65, 35.39], [-5.31, 0.08, 35.25], [-1.11, 4.37, 35.25], [-0.02, 1.4, 34.03], [-4.21, 3.04, 34.03], [-1.96, 2.68, 33.86], [-6.16, 1.77, 33.87], [-3.77, 0.74, 33.53], [-7.96, 3.71, 33.54], [-5.56, 4.75, 33.23], [-1.37, 5.64, 33.21], [-7.51, 0.08, 33.08], [-3.3, 4.36, 33.05], [-2.22, 1.39, 31.71], [-6.41, 3.04, 31.74], [-4.17, 2.71, 31.68], [-8.38, 1.72, 31.73], [-6.01, 0.72, 31.32], [-1.78, 3.71, 31.28], [-7.78, 4.78, 31.15], [-3.59, 5.6, 31.09], [-1.36, 0.07, 30.9], [-5.57, 4.39, 30.95]], "relaxed_positions_A": [[-4.2, 0.17, 7.96], [-4.2, 2.89, 7.67], [-2.1, 3.04, 9.56], [-2.1, 5.88, 9.8], [-4.2, 0.19, 12.08], [-4.2, 2.92, 12.0], [-2.1, 2.97, 14.04], [-2.1, 0.0, 14.04], [-4.2, 0.0, 16.14], [-4.2, 2.97, 16.14], [-2.1, 2.97, 18.24], [-2.1, 0.0, 18.24], [-4.2, 0.0, 20.34], [-4.2, 2.97, 20.34], [-2.1, 2.97, 22.44], [-2.1, 0.0, 22.44], [-4.12, 0.14, 24.69], [-4.22, 2.97, 24.62], [-2.34, 3.42, 26.85], [-2.02, 0.12, 26.65], [-3.49, 3.9, 29.2], [-4.53, 1.34, 29.12], [-8.4, 0.17, 7.96], [-8.4, 2.89, 7.67], [-6.3, 3.04, 9.56], [-6.3, 5.88, 9.8], [-8.41, 0.19, 12.08], [-0.0, 2.92, 12.0], [-6.31, 2.97, 14.04], [-6.31, 0.0, 14.04], [0.0, 0.0, 16.14], [0.0, 2.97, 16.14], [-6.31, 2.97, 18.24], [-6.31, 0.0, 18.24], [0.0, 0.0, 20.34], [0.0, 2.97, 20.34], [-6.31, 2.97, 22.44], [-6.31, 0.0, 22.44], [-0.03, 0.09, 24.66], [-8.39, 2.93, 24.58], [-6.35, 3.14, 26.44], [-6.32, 5.85, 26.57], [-7.83, 0.53, 29.21], [-0.22, 3.13, 29.05], [-7.96, 1.43, 42.73], [-3.76, 3.0, 42.73], [-1.52, 2.57, 42.47], [-5.72, 1.87, 42.47], [-3.38, 0.76, 42.29], [-7.59, 3.68, 42.29], [-5.14, 4.67, 41.91], [-0.94, 5.71, 41.91], [-7.09, 0.06, 42.08], [-2.88, 4.38, 42.09], [-1.81, 1.38, 40.58], [-6.01, 3.06, 40.58], [-3.74, 2.65, 40.41], [-7.94, 1.78, 40.41], [-5.57, 0.73, 40.16], [-1.36, 3.7, 40.16], [-7.37, 4.74, 39.79], [-3.16, 5.64, 39.79], [-0.91, 0.06, 39.64], [-5.11, 4.37, 39.64], [-4.02, 1.39, 38.42], [-8.22, 3.05, 38.42], [-5.97, 2.68, 38.26], [-1.76, 1.75, 38.26], [-7.77, 0.73, 37.92], [-3.56, 3.71, 37.92], [-1.17, 4.73, 37.59], [-5.38, 5.65, 37.59], [-3.12, 0.07, 37.44], [-7.32, 4.37, 37.44], [-6.22, 1.4, 36.22], [-2.02, 3.04, 36.22], [-8.18, 2.68, 36.07], [-3.97, 1.76, 36.07], [-1.57, 0.73, 35.73], [-5.77, 3.7, 35.74], [-3.38, 4.74, 35.39], [-7.58, 5.64, 35.39], [-5.31, 0.08, 35.24], [-1.11, 4.36, 35.24], [-0.03, 1.4, 34.02], [-4.23, 3.04, 34.02], [-1.97, 2.67, 33.85], [-6.17, 1.76, 33.85], [-3.75, 0.74, 33.53], [-7.96, 3.7, 33.54], [-5.57, 4.75, 33.21], [-1.37, 5.62, 33.2], [-7.51, 0.08, 33.09], [-3.31, 4.36, 33.06], [-2.22, 1.38, 31.69], [-6.42, 3.05, 31.71], [-4.15, 2.7, 31.66], [-8.36, 1.74, 31.71], [-6.0, 0.73, 31.31], [-1.77, 3.7, 31.3], [-7.79, 4.79, 31.11], [-3.6, 5.61, 31.08], [-1.35, 0.06, 30.93], [-5.56, 4.38, 30.95]], "largest_force_eV_per_A": 0.023}, "notes_on_the_results": {"warnings": ["The Fermi level has reached r²SCAN's own valence band, whose carriers hold it back, so the barriers are less sure. The edges are read just behind the relaxed atoms.", "A negative barrier's size isn't reliable, since the edges were corrected after the charge had settled, and the k-mesh misses the band's extremum. It means that there is little or no barrier, and that the other is about the gap.", "The joined cell has rearranged, moving an atom of Ge in GeTe by 2.2 Å, and another search could end elsewhere."]}, "run_times": ["structure search with the learned potential PET-MAD and D3 (104 atoms): 159 s on 16 vCPUs (AMD EPYC).", "r²SCAN+rVV10 potentials and edges of a bulk crystal in our DFT code (2 atoms): 3 s on 16 vCPUs (AMD EPYC).", "HSE06 band edges of a bulk crystal in our DFT code (2 atoms): 5 s on 16 vCPUs (AMD EPYC).", "r²SCAN+rVV10 relaxation of a slab in our DFT code, 3 runs (44 to 104 atoms): 52 to 173 s each on 16 vCPUs (AMD EPYC).", "r²SCAN+rVV10 single point of a slab in our DFT code, 3 runs (44 to 104 atoms): 42 to 231 s each on 16 vCPUs (AMD EPYC)."]}